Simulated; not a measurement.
{"formula": "Sn3O4", "space_group": "Pbam", "property": "band gap", "method": {"name": "HSE06, without phonons or spin–orbit coupling, but for the values that name the coupling", "program": "dft", "known_error": "In our tests on 31 oxides and halides of Zn, Cd, Ga, In, Ge, Sn or Sb, HSE06's gap was nearly always narrower than the measured one, by 0.55 eV on average."}, "notes": ["HSE06's band edges were sought on its k-mesh, at points where the ground state's bands lie at or near their edges, and where its own levels pointed to a narrower gap. So a place that symmetry doesn't fix is usually taken from those bands, and is only rough.", "The change that spin–orbit coupling makes to the gap is from HSE06 made self-consistent with it.", "Coordinates of k are in the reciprocal axes of the conventional cell."], "caution": "The crystal's structure or ground state is in some doubt; see the notes after the results.", "structure": {"cell": {"a": 7.695, "b": 9.302, "c": 3.234}, "sites": [["Sn", "2a", 0, 0, 0], ["Sn", "4h", 0.1054, 0.3164, 0.5], ["O", "4g", 0.1682, 0.1726, 0], ["O", "4h", 0.1219, 0.8959, 0.5]], "relaxed_in": "r²SCAN", "starting_structure": "a guess, made by putting other elements into another crystal's structure, and relaxing or resizing it with learned potentials"}, "values": {"band_gap_eV": 1.78, "gap_type": "indirect", "valence_top_at": "near k = (0, 0.44, 0.5)", "conduction_bottom_at": "zone-boundary point k = (0, 0, 0.5)", "least_direct_gap_eV": 1.82, "least_direct_gap_at": "near k = (0, 0.33, 0.5)", "band_gap_with_spin_orbit_eV": 1.78, "least_direct_gap_with_spin_orbit_eV": 1.82}, "measured": ["Measured on Sn3O4 (phase not stated): band gap 2.9 eV (approximate value).", "Measured on Sn3O4 (phase not stated): optical gap 2.73 eV (microwave-hydrothermal flower-like microspheres).", "Measured on Sn3O4 (phase not stated): optical gap 2.62 eV (hydrothermally grown microspheres)."], "ground_state": {"method": "r²SCAN", "program": "dft", "energy_above_hull_meV_per_atom": 118, "band_gap_eV": 1.34, "band_gap_with_spin_orbit_eV": 1.33, "magnetic_order": "none"}, "notes_on_the_results": {"notes": ["The remaining notes are on the crystal's structure and ground state.", "Another structure of this formula, one built by analogy with a form of Pb₃O₄, in space group P4_2/mbc, lies 81 meV per atom below the crystal."]}, "run_times": {"this_property": ["HSE06 single point with band energies, 2 runs (14 atoms): 14 s (20 k-points, bands at 4 k-points) and 32 s (72 k-points, bands at 7 k-points) on 16 vCPUs (AMD EPYC).", "HSE06+SOC single point with band energies (14 atoms, 20 k-points, bands at 4 k-points): 88 s on 16 vCPUs (AMD EPYC).", "Together these used 36 vCPU-minutes."]}}